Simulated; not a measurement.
{"material": "Pm-3m TmMg(110) on P4₂/mnm FeGa₃(101)", "family": "metals on semiconductors and insulators", "design": {"substrate": "FeGa3", "film": "TmMg", "fit": 1}, "method": "One abrupt interface between two stoichiometric slabs in vacuum, at 0 K, with the film strained to the substrate. Indices are on the axes of each space group's standard setting. Each crystal was relaxed beforehand in r²SCAN+rVV10 in VASP. The learned potential PET-MAD ranked its faces and endings, and with D3 chose the arrangement, and but for magnetic metals and some other magnets set the film's thinning and inner displacements and each slab's far face, which DFT holds as they are. r²SCAN+rVV10 in our DFT code (PAW, 480 eV, dipole correction) relaxed up to 6 Å on each side of the interface, and the same atoms of each slab alone, for up to three pairs of endings. The values are those of the pair with the highest work of separation less the cost of its two cuts, which is the potential's less what the bare slabs gain in DFT. Band edges are those of the unstrained bulk crystals in HSE06, plus any spin–orbit shift from r²SCAN in VASP, lined up by the atoms' potentials in each slab's middle, and followed to the interface along any field there.", "check_against_measurements": {"summary": "The barriers were compared with published measurements on 249 pairs, whatever face was measured and with a pair's two barriers related by its measured gap, and were 0.45 eV off for electrons and 0.53 for holes (root mean square), with the largest misses on wide gaps. Their differences between two substrates under one metal beat predicting none, though for electrons only narrowly without the gaps of over 5 eV, but those between two metals on one substrate didn't: they were 0.44 eV off against 0.38, though 70% of those measured at 0.2 eV or more had the right sign. The works were compared with those of 62 pairs, mostly from liquid drops on ceramics or glass and then raised by 28% (the median by which the solid metals' calculated surface energies exceed their liquids' measured surface tensions), and were 0.76 J/m² too high on average, most of all on nitrides, SiC and diamond, and their differences were worse than predicting none (1.04 against 0.54 J/m²). The dipole is unchecked. Where two metals' barriers were calculated to differ by 0.65 eV or more, the measured difference was typically a third of that, so a ranking of metals is the calculation's, and may not hold in real contacts. The 25 electron barriers that were calculated at 0.6 eV or less, with 1.5 eV or more for holes, were 0.5 eV too low on average. About a fifth of the library was added after this comparison: most of its magnets, ordered alloys and semimetals, every crystal of over 24 atoms, and those with Pr, Nd or a noble gas. Eleven electron barriers with those metals, seven of them Cr's, were then 0.77 eV off, or 0.43 without Cr on BN, which was 2.2 eV too low. Three more were stopped unfinished.", "properties": {"electron barrier": {"bar": "missed, with an error in a change of substrate of 0.63 eV, against a bar of 0.40 and 1.31 for predicting no change", "least_change_taken_as_resolved": "0.65 eV"}, "hole barrier": {"bar": "missed, with an error in a change of substrate of 0.80 eV, against a bar of 0.40 and 1.71 for predicting no change", "least_change_taken_as_resolved": "0.8 eV"}}, "failed": {"a barrier's change between two metals on one substrate": "an error of 0.44 eV, against a bar of 0.40 and 0.38 for predicting no change", "work of separation": "an error in a change of 1.04 J/m², against a bar of 0.45 and 0.54 for predicting no change"}}, "warnings": ["The 4f electrons of Tm are held in the core, as for a trivalent atom, by pslibrary's PAW files with an added f projector that was set by agreement with VASP.", "Nothing tests whether the two crystals would react, or whether this interface could be grown. Other faces, endings or oxygen contents can give very different values."], "caution": "Some of these results are doubtful; see the notes after them.", "substrate": {"formula": "FeGa3", "space_group": "P4_2/mnm", "lattice_lengths_A": [6.168, 6.168, 6.461], "face": "(101)", "cells_in_the_ending": 1, "outer_planes_before_relaxing": "Ga, Ga₂ at 0.5 Å, Fe₂ at 1.5 Å, Ga₂ at 1.9 Å", "hse06_gap_eV": 0.92, "r2scan_rvv10_gap_without_spin_orbit_coupling_eV": 0.58, "spin_orbit_coupling_included": true, "bare_ionisation_energy_eV": 4.96, "bare_electron_affinity_eV": 4.04}, "film": {"formula": "TmMg", "space_group": "Pm-3m", "lattice_lengths_A": [3.736, 3.736, 3.736], "face": "(110)", "cells_in_the_ending": 1, "outer_planes_before_relaxing": "TmMg, TmMg at 2.6 Å", "note": "The lattice lengths are the unstrained crystal's, and the bare levels the strained film's.", "bare_work_function_eV": 3.9}, "fit": "3 cells of TmMg(110) on 1 of FeGa₃(101), with [1-11] along [010], in 55.1 Å² and 110 atoms; the film is strained by −2.4% and −4.7% in the plane and +1.4% along its normal", "values": {"electron_barrier_eV": 0.38, "hole_barrier_eV": 0.54, "work_of_separation_J_per_m2": 2.9, "shortest_distance_across_A": 2.6, "interface_dipole_eV": -0.51}, "standard_errors": {}, "definitions": {"electron_barrier_eV": "The substrate's conduction edge less the Fermi level.", "hole_barrier_eV": "The Fermi level less the substrate's valence edge.", "work_of_separation_J_per_m2": "The energy to part the interface into two relaxed slabs, with the film still strained.", "shortest_distance_across_A": "The shortest distance between an atom of the substrate and one of the film.", "interface_dipole_eV": "How far joining raises the film's levels against the substrate's, from where a common vacuum level puts them."}, "search": ["the learned potential PET-MAD, with D3's dispersion, relaxed 48 placings of 3 pairs of endings, and has a work of separation of 2.79 J/m² for this one", "FeGa₃ ends, before relaxing and in one cell of its face, in Ga, Ga₂ at 0.5 Å, Fe₂ at 1.5 Å, Ga₂ at 1.9 Å", "TmMg ends, before relaxing and in one cell of its face, in TmMg, TmMg at 2.6 Å", "the potential has no spin, and was given Y in place of Tm"], "other_endings": ["in the same DFT with FeGa₃ ending in Ga, Ga at 0.5 Å, Ga at 1.0 Å, Fe₂ at 2.0 Å, which ranks 0.22 J/m² behind: electron barrier 0.26 eV, hole barrier 0.66 eV, dipole −0.34 eV and work of separation 2.62 J/m² (its joined cell's furthest atom, of Ga, moved 3.04 Å; less sure, for states deep in a bare slab's gap, a rearranged joined cell and a slab that may have changed form)", "in the same DFT with FeGa₃ ending in Ga, Ga₂ at 0.4 Å, Fe₂ at 0.7 Å, Ga₂ at 1.7 Å, which ranks 0.33 J/m² behind: electron barrier 0.43 eV, hole barrier 0.49 eV, dipole −0.39 eV and work of separation 2.66 J/m² (its joined cell's furthest atom, of Tm, moved 1.07 Å; less sure, for states deep in a bare slab's gap)"], "bonding": "shortest distance across 2.60 Å (Mg–Ga, the film's atom first); contacts within 1.17 times their covalent radii and 0.7 Å of both atoms' shortest: Mg–Ga 14.5 per nm² at 2.60–3.05 Å, Tm–Ga 18.2 per nm² at 2.73–3.52 Å, Tm–Fe 5.4 per nm² at 2.76–2.98 Å, Mg–Fe 1.8 per nm² at 2.95 Å", "structure": {"cell_A": [[6.168, 0.0, 0.0], [0.0, 8.932, 0.0], [0.0, 0.0, 48.0]], "symbols": "Ga Ga Ga Fe Fe Ga Ga Ga Ga Ga Ga Fe Fe Ga Ga Ga Ga Ga Ga Fe Fe Ga Ga Ga Ga Ga Ga Fe Fe Ga Ga Ga Ga Ga Ga Fe Fe Ga Ga Ga Ga Ga Ga Fe Fe Ga Ga Ga Ga Ga Ga Fe Fe Ga Ga Ga Ga Ga Ga Fe Fe Ga Ga Ga Ga Ga Ga Fe Fe Ga Ga Ga Ga Ga Ga Fe Fe Ga Ga Ga Tm Mg Tm Mg Tm Mg Tm Mg Tm Mg Tm Mg Tm Mg Tm Mg Tm Mg Tm Mg Tm Mg Tm Mg Tm Mg Tm Mg Tm Mg", "substrate_atoms": 80, "positions_from_the_learned_potential_A": [[3.17, 2.81, 6.82], [3.97, 5.5, 7.04], [5.2, 1.16, 6.97], [0.87, 0.27, 8.22], [2.16, 4.58, 8.14], [0.86, 2.66, 8.36], [2.05, 7.11, 8.32], [3.06, 0.81, 8.79], [6.16, 5.36, 8.5], [5.24, 7.92, 9.06], [4.06, 3.53, 9.31], [5.2, 1.48, 9.53], [4.04, 5.96, 9.47], [2.05, 4.87, 10.52], [0.94, 0.35, 10.59], [3.09, 7.43, 11.0], [0.0, 2.96, 11.03], [4.03, 1.07, 11.51], [5.23, 5.56, 11.46], [0.97, 4.42, 12.56], [2.12, 8.89, 12.56], [0.96, 6.86, 12.9], [2.13, 2.39, 12.9], [3.08, 5.09, 13.26], [0.0, 0.62, 13.26], [5.21, 3.32, 13.63], [4.04, 7.79, 13.63], [5.2, 5.76, 13.96], [4.05, 1.29, 13.96], [2.13, 0.18, 15.01], [0.96, 4.64, 15.01], [3.08, 2.75, 15.49], [0.0, 7.22, 15.49], [4.04, 5.33, 15.97], [5.21, 0.86, 15.97], [0.97, 8.68, 17.02], [2.12, 4.21, 17.02], [0.96, 2.18, 17.36], [2.13, 6.65, 17.36], [3.08, 0.41, 17.72], [0.0, 4.88, 17.72], [5.21, 7.58, 18.09], [4.04, 3.11, 18.09], [5.2, 1.08, 18.42], [4.05, 5.55, 18.42], [2.13, 4.44, 19.47], [0.96, 8.9, 19.47], [3.08, 7.01, 19.95], [0.0, 2.54, 19.95], [4.04, 0.65, 20.44], [5.21, 5.12, 20.44], [0.97, 4.01, 21.49], [2.12, 8.47, 21.49], [0.96, 6.44, 21.82], [2.13, 1.98, 21.82], [3.08, 4.67, 22.18], [0.0, 0.21, 22.18], [5.21, 2.91, 22.55], [4.04, 7.37, 22.55], [5.2, 5.34, 22.88], [4.05, 0.87, 22.88], [2.15, 8.69, 23.93], [0.94, 4.23, 23.96], [3.14, 2.36, 24.42], [6.14, 6.81, 24.42], [4.04, 4.94, 24.9], [5.09, 0.41, 24.97], [0.95, 8.29, 25.88], [2.09, 3.79, 25.97], [0.9, 1.73, 25.88], [2.19, 6.33, 26.26], [3.11, 0.03, 26.83], [6.15, 4.48, 26.69], [5.24, 7.2, 27.06], [3.94, 2.7, 27.08], [5.28, 0.74, 27.52], [4.06, 5.17, 27.31], [2.02, 4.7, 28.38], [1.11, 8.3, 28.28], [1.07, 2.28, 28.29], [1.03, 0.62, 41.13], [4.12, 0.62, 41.18], [3.08, 2.1, 38.48], [2.06, 8.06, 38.45], [1.03, 0.61, 35.73], [4.11, 0.61, 35.73], [3.24, 1.99, 32.98], [2.06, 8.04, 32.67], [0.09, 0.7, 30.46], [3.28, 1.13, 29.62], [3.09, 6.57, 41.13], [0.01, 6.57, 41.18], [5.14, 8.06, 38.48], [4.12, 5.08, 38.45], [3.08, 6.57, 35.73], [6.17, 6.57, 35.73], [5.13, 7.97, 33.08], [4.03, 5.04, 32.64], [3.54, 6.97, 29.55], [0.5, 6.47, 30.37], [5.14, 3.6, 41.13], [2.06, 3.6, 41.18], [1.03, 5.08, 38.48], [0.0, 2.1, 38.45], [5.14, 3.59, 35.73], [2.06, 3.59, 35.73], [0.98, 5.14, 33.19], [0.14, 2.21, 33.11], [5.06, 3.84, 29.59], [1.91, 3.58, 30.73]], "relaxed_positions_A": [[3.17, 2.81, 6.82], [3.97, 5.5, 7.04], [5.2, 1.16, 6.97], [0.87, 0.27, 8.22], [2.16, 4.58, 8.14], [0.86, 2.66, 8.36], [2.05, 7.11, 8.32], [3.06, 0.81, 8.79], [6.16, 5.36, 8.5], [5.24, 7.92, 9.06], [4.06, 3.53, 9.31], [5.2, 1.48, 9.53], [4.04, 5.96, 9.47], [2.05, 4.87, 10.52], [0.94, 0.35, 10.59], [3.09, 7.43, 11.0], [0.0, 2.96, 11.03], [4.03, 1.07, 11.51], [5.23, 5.56, 11.46], [0.97, 4.42, 12.56], [2.12, 8.89, 12.56], [0.96, 6.86, 12.9], [2.13, 2.39, 12.9], [3.08, 5.09, 13.26], [0.0, 0.62, 13.26], [5.21, 3.32, 13.63], [4.04, 7.79, 13.63], [5.2, 5.76, 13.96], [4.05, 1.29, 13.96], [2.13, 0.18, 15.01], [0.96, 4.64, 15.01], [3.08, 2.75, 15.49], [0.0, 7.22, 15.49], [4.04, 5.33, 15.97], [5.21, 0.86, 15.97], [0.97, 8.68, 17.02], [2.12, 4.21, 17.02], [0.96, 2.18, 17.36], [2.13, 6.65, 17.36], [3.08, 0.41, 17.72], [0.0, 4.88, 17.72], [5.21, 7.58, 18.09], [4.04, 3.11, 18.09], [5.2, 1.08, 18.42], [4.05, 5.55, 18.42], [2.13, 4.44, 19.47], [0.96, 8.9, 19.47], [3.08, 7.01, 19.95], [0.0, 2.54, 19.95], [4.04, 0.65, 20.44], [5.21, 5.12, 20.44], [0.97, 4.01, 21.49], [2.12, 8.47, 21.49], [0.96, 6.44, 21.82], [2.13, 1.98, 21.82], [3.08, 4.67, 22.18], [0.0, 0.21, 22.18], [5.21, 2.91, 22.55], [4.04, 7.37, 22.55], [5.2, 5.34, 22.88], [4.05, 0.87, 22.88], [2.14, 8.7, 23.92], [0.95, 4.24, 23.95], [3.15, 2.35, 24.43], [6.15, 6.79, 24.43], [4.04, 4.92, 24.91], [5.12, 0.38, 24.94], [0.95, 8.28, 25.88], [2.08, 3.78, 25.99], [0.95, 1.7, 25.92], [2.19, 6.31, 26.28], [3.13, -0.01, 26.8], [6.12, 4.46, 26.67], [5.26, 7.19, 27.09], [3.95, 2.69, 27.11], [5.28, 0.72, 27.51], [4.05, 5.16, 27.36], [2.0, 4.71, 28.38], [1.13, 8.34, 28.27], [1.02, 2.32, 28.3], [1.03, 0.66, 40.97], [4.12, 0.65, 41.01], [3.09, 2.14, 38.31], [2.06, 8.09, 38.28], [1.03, 0.65, 35.57], [4.11, 0.65, 35.57], [3.31, 2.03, 32.88], [2.03, 8.11, 32.56], [-0.02, 0.73, 30.37], [3.22, 1.09, 29.58], [3.09, 6.61, 40.97], [0.01, 6.61, 41.01], [5.14, 8.09, 38.31], [4.12, 5.12, 38.28], [3.09, 6.61, 35.57], [6.17, 6.61, 35.57], [5.11, 8.0, 32.97], [4.05, 5.06, 32.59], [3.49, 6.93, 29.49], [0.43, 6.5, 30.29], [5.15, 3.63, 40.97], [2.06, 3.63, 41.01], [1.03, 5.12, 38.31], [0.01, 2.14, 38.28], [5.14, 3.63, 35.57], [2.06, 3.63, 35.57], [0.99, 5.2, 33.1], [0.18, 2.26, 32.98], [5.04, 3.85, 29.57], [1.89, 3.54, 30.7]], "largest_force_eV_per_A": 0.024}, "notes_on_the_results": {"known_limit": "An outer plane is only partly filled on FeGa₃(101) (which keeps Ga of a plane of Ga₂). Such a face's bare levels may be far from a real surface's, and so may the line-up where the crystals hardly bond. Against measurements of liquid metals on crystals with a gap, this method's works of separation did worse than predicting no change. They are those of ideal, clean faces, and can be many times the measured ones, above all on diamond, SiC and nitrides. Where our DFT code holds a lanthanide's 4f shell in the core, it uses pslibrary's PAW files with an added f projector. That projector was set by agreement with VASP, so a repeat in VASP isn't wholly independent.", "warnings": ["The slab of FeGa₃ carries a field, by which its levels are put 0.13 eV lower at the interface than in its middle. The values are less sure for that.", "Alone, the slab of FeGa₃ has states deep in its gap, as a face that isn't fully reconstructed does. Its bare levels, the dipole and the work may therefore be far from a real surface's."]}, "run_times": ["structure search with the learned potential PET-MAD and D3 (110 atoms): 226 s on 16 vCPUs (Intel Xeon).", "r²SCAN+rVV10 potentials and edges of a bulk crystal in our DFT code (16 atoms): 7 s on 16 vCPUs (AMD EPYC).", "HSE06 band edges of a bulk crystal in our DFT code (16 atoms): 9 s on 60 vCPUs (AMD EPYC).", "r²SCAN+rVV10 relaxation of a slab in our DFT code, 7 runs (30 to 110 atoms): 53 to 684 s each on 16 vCPUs (AMD EPYC, Intel Xeon).", "r²SCAN+rVV10 single point of a slab in our DFT code, 7 runs (30 to 110 atoms): 40 to 515 s each on 16 vCPUs (AMD EPYC, Intel Xeon)."]}